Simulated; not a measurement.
{"subject": "Segregation of Mo to the Σ11 (113)[1-10] symmetric tilt boundary of Cu (fcc)", "series": ["Guests at the Σ11 (113)[1-10] symmetric tilt boundary of Cu (fcc), in which the guest changes", "Mo at the grain boundaries of Cu (fcc), in which the boundary changes", "Mo at the Σ11 (113)[1-10] symmetric tilt boundary of fcc metals, in which the host changes"], "method": "Plane-wave PAW r²SCAN, at a cutoff of 450 eV, with no spin–orbit coupling, zero-point energy or entropy. The periodic cell has 176 sites and one guest for every 0.85 nm² of the boundary, 9.8 Å from its images. Its size is fixed, and its second boundary, whose atoms are held, is 12.0 Å away. The learned potential PET-MAD proposed forms at the boundary from 19 starts. r²SCAN relaxed 4 of those forms, mostly the likeliest to be lowest. The perfect crystal, in a cell of 108 sites, was searched likewise. The starts had the guest both on sites and in holes, and an atom that it replaces goes to the perfect crystal. A guest beside a vacancy wasn't tried, and a large one may lie lower there. Relaxations ran to 0.015 eV/Å, looser than the program's default, on 4 k-points with a Gaussian smearing of 0.25 eV. Each energy is a single point on 30 k-points, at a smearing of 0.15 eV, with a search for lower electronic states, extrapolated to no smearing. In those the program solves a few k-points and interpolates to the rest, which isn't its default, and the search's trials take a coarser mesh. The other cells' meshes are about as dense. The other methods are such single points on r²SCAN's lowest structures, scaled to their own volume of Cu: PBEsol (360 eV, lengths × 0.9964) and RPBE (360 eV, lengths × 1.0269). Neighbours are an element's atoms up to 1.25 times as far as its nearest. A segregation energy is a form's energy less that of the guest's lowest form in the perfect crystal, so a negative one means that the boundary binds it. Whether the guest would dissolve or precipitate isn't tested.", "known_errors": "In our tests on 14 cases in metals, twice the area moved the lowest segregation energy by 0.04 eV on average (6% of the mean size, and at most 0.20 eV), and the change in the work of separation by 0.05 eV on average (5% of the mean size, and at most 0.39 eV). Harder searches on other potentials found a form over 0.05 eV lower, in the bulk or at the boundary, in none of 40 random cases, and on the faces in 1 of 40.", "lab_check": "This sort missed its lab check, of segregation energies in metals. Differences between guests' enthalpies in one metal were off by 0.43 eV, or 139% of their measured size. The median of three of our higher-energy boundaries stood for a polycrystal. Ours is the lowest site's energy at 0 K, while a measurement is made hot, and averages over many sites.", "clean_boundary": {"method": "r²SCAN", "crystal": "fcc", "sigma": 11, "disorientation_deg": 50.48, "energy_J_m2": 0.348, "excess_volume_A": 0.14, "work_of_separation_J_m2": 3.36, "roomiest_hole_radius_A": 1.92, "roomiest_hole_radius_in_the_bulk_A": 1.79, "repeat_in_coincidence_cells": 1, "found_by": "A search of 2,376 trials on interatomic potentials, ranked by the learned PET-MAD, varied the grains' slide, the boundary's number of atoms and its repeat, at the crystal's composition. r²SCAN relaxed the lowest candidates, and this is the lowest of those that ended soundly, or the simplest that ties with it."}, "in_the_perfect_crystal": [{"form": "in place of Cu", "r²SCAN": {"site_without_the_guest": {"neighbours": "12 Cu at a mean 2.53 Å", "Voronoi_volume_A3": 11.4}, "guest_to_neighbours_A": {"Cu": [2.57, 2.57, 2.57, 2.57, 2.57, 2.57, 2.57, 2.57, 2.57, 2.57, 2.57, 2.57]}, "guest_Voronoi_volume_A3": 12.0, "largest_move_of_the_host_A": 0.05, "guest_Bader_charge_e": 0.55, "guest_Hirshfeld_moment_muB": 0.0}, "PBEsol": {"guest_Hirshfeld_moment_muB": 0.0}, "RPBE": {"guest_Hirshfeld_moment_muB": 0.0}}], "at_the_boundary": [{"form": "in place of Cu, on the plane (the roomiest site)", "such_places_per_nm2": 9.43, "r²SCAN": {"site_without_the_guest": {"neighbours": "12 Cu at a mean 2.57 Å", "Voronoi_volume_A3": 12.1}, "guest_to_neighbours_A": {"Cu": [2.57, 2.57, 2.57, 2.57, 2.6, 2.6, 2.6, 2.6, 2.66, 2.66, 2.67, 2.67]}, "guest_Voronoi_volume_A3": 12.8, "largest_move_of_the_host_A": 0.08, "guest_Bader_charge_e": 0.58, "guest_Hirshfeld_moment_muB": 0.63, "segregation_energy_eV": -0.19}, "PBEsol": {"guest_Hirshfeld_moment_muB": 0.0}, "RPBE": {"guest_Hirshfeld_moment_muB": 0.0}}, {"form": "in place of Cu, 2.2 Å from the plane", "such_places_per_nm2": 18.87, "r²SCAN": {"site_without_the_guest": {"neighbours": "12 Cu at a mean 2.53 Å", "Voronoi_volume_A3": 11.5}, "guest_to_neighbours_A": {"Cu": [2.54, 2.56, 2.56, 2.57, 2.57, 2.59, 2.59, 2.59, 2.59, 2.59, 2.6, 2.6]}, "guest_Voronoi_volume_A3": 12.1, "largest_move_of_the_host_A": 0.07, "guest_Bader_charge_e": 0.55, "guest_Hirshfeld_moment_muB": 0.0, "segregation_energy_eV": -0.12}}, {"form": "in place of Cu, 3.3 Å from the plane (the tightest site)", "such_places_per_nm2": 18.87, "r²SCAN": {"site_without_the_guest": {"neighbours": "12 Cu at a mean 2.52 Å", "Voronoi_volume_A3": 11.4}, "guest_to_neighbours_A": {"Cu": [2.55, 2.56, 2.56, 2.56, 2.56, 2.57, 2.57, 2.58, 2.58, 2.58, 2.58, 2.58]}, "guest_Voronoi_volume_A3": 12.0, "largest_move_of_the_host_A": 0.09, "guest_Bader_charge_e": 0.56, "guest_Hirshfeld_moment_muB": 0.0, "segregation_energy_eV": -0.05}}, {"form": "in place of Cu, 1.2 Å from the plane", "such_places_per_nm2": 18.87, "r²SCAN": {"site_without_the_guest": {"neighbours": "11 Cu at a mean 2.52 Å", "Voronoi_volume_A3": 11.8}, "guest_to_neighbours_A": {"Cu": [2.44, 2.56, 2.57, 2.57, 2.58, 2.58, 2.58, 2.6, 2.6, 2.62, 2.62]}, "guest_Voronoi_volume_A3": 12.6, "largest_move_of_the_host_A": 0.13, "guest_Bader_charge_e": 0.57, "guest_Hirshfeld_moment_muB": 0.0, "segregation_energy_eV": -0.05}}], "lowest_form": {"segregation_energy_eV": {"r²SCAN": -0.19, "PBEsol": -0.2, "RPBE": -0.12}, "agreement": "The methods agree on the sign. In r²SCAN, PBEsol and RPBE the boundary binds the guest. They span 0.08 eV, or 40% of the largest."}, "cohesion": {"method": "The cell is parted at the weakest cut that was found for the clean boundary (others may be as weak) by 13 Å of vacuum, with a dipole correction, and relaxed. The change in the work of separation is the guest's energy on the faces less that in its lowest form at the boundary (Rice and Wang's measure), so a positive one strengthens it and a negative one embrittles it. This is ideal brittle parting, with no plasticity, and it matters only as far as the guest gathers there. r²SCAN relaxed 3 of the potential's forms on the faces.", "lab_check": "This sort passed its lab check, of the sign of a guest's effect on cohesion in metals. Most of those measurements are loose, and the size of the change is unchecked.", "with_the_guest_in_its_lowest_form_on_or_just_under_either_face": {"form": "in place of Cu, 2.0 Å beneath the outermost plane of a face", "r²SCAN": {"site_without_the_guest": {"neighbours": "12 Cu at a mean 2.52 Å", "Voronoi_volume_A3": 11.3}, "guest_to_neighbours_A": {"Cu": [2.48, 2.48, 2.56, 2.56, 2.57, 2.57, 2.58, 2.59, 2.59, 2.59, 2.62, 2.62]}, "guest_Voronoi_volume_A3": 12.0, "largest_move_of_the_host_A": 0.13, "guest_Bader_charge_e": 0.57, "guest_Hirshfeld_moment_muB": 0.0, "change_in_work_function_eV": -0.1, "segregation_energy_eV": -0.22}, "PBEsol": {"guest_Hirshfeld_moment_muB": 0.0}, "RPBE": {"guest_Hirshfeld_moment_muB": 0.0}, "change_in_work_of_separation_eV_per_guest": {"r²SCAN": -0.02, "PBEsol": -0.01, "RPBE": -0.08}, "at_this_coverage": {"r²SCAN": {"J_m2": 0.0, "percent_of_the_clean_work": -0.1}}, "agreement": "In RPBE it lowers the work of separation of the boundary. In r²SCAN and PBEsol the value is within 0.05 eV of zero. They span 0.07 eV, or 88% of the largest."}, "with_the_guest_left_where_that_cut_finds_it": {"form": "in place of Cu, 0.3 Å beyond the outermost plane of a face", "r²SCAN": {"site_without_the_guest": {"neighbours": "7 Cu at a mean 2.48 Å"}, "guest_to_neighbours_A": {"Cu": [2.57, 2.62, 2.62, 2.67, 2.67, 2.67, 2.67]}, "largest_move_of_the_host_A": 0.11, "guest_Bader_charge_e": 0.47, "guest_Hirshfeld_moment_muB": 3.19, "change_in_work_function_eV": -0.13, "segregation_energy_eV": 0.4}, "PBEsol": {"guest_Hirshfeld_moment_muB": 2.57}, "RPBE": {"guest_Hirshfeld_moment_muB": 3.1}, "change_in_work_of_separation_eV_per_guest": {"r²SCAN": 0.59, "PBEsol": 1.16, "RPBE": 0.93}, "at_this_coverage": {"r²SCAN": {"J_m2": 0.11, "percent_of_the_clean_work": 3.3}}, "agreement": "The methods agree on the sign. In r²SCAN, PBEsol and RPBE it raises the work of this parting, which isn't the easiest. They span 0.57 eV, or 49% of the largest."}}, "structure": {"about": "The lowest form at the boundary, relaxed in r²SCAN, in Å, from the guest outwards. The boundary is normal to z.", "cell": [[5.057, -8.386, 0.0], [5.057, 8.386, 0.0], [0.0, 0.0, 24.006]], "atoms": "Mo 0.00 0.00 0.00; Cu -2.56 0.11 0.00; Cu 2.57 0.11 0.00; Cu -0.01 -2.26 -1.22; Cu 0.00 -2.26 1.22; Cu 1.27 -0.29 -2.25; Cu 1.27 -0.29 2.25; Cu -1.28 -0.29 2.25; Cu -1.29 -0.29 -2.24; Cu 1.27 2.01 1.20; Cu 1.27 2.01 -1.20; Cu -1.28 2.01 1.20; Cu -1.28 2.01 -1.20; Cu 2.51 -2.18 -1.19; Cu 2.52 -2.18 1.19; Cu -2.52 -2.18 1.19; Cu -2.53 -2.18 -1.19; Cu -0.01 1.63 -3.32; Cu -0.01 1.63 3.33; Cu 1.26 -4.13 0.00; Cu -1.27 -4.13 0.00; Cu 3.79 -0.28 -2.21; Cu 3.79 -0.28 2.21; Cu 1.26 -2.57 3.35; Cu 1.25 -2.57 -3.35; Cu -3.80 -0.28 2.21; Cu -1.27 -2.57 3.35; Cu -1.27 -2.57 -3.35; Cu -3.81 -0.28 -2.21; Cu -0.01 -0.65 4.40; Cu -0.01 -0.65 -4.40; Cu 3.80 2.00 -1.20; Cu 3.80 2.00 1.20; Cu -3.80 2.01 1.20; Cu 1.27 4.28 0.00; Cu -3.81 2.01 -1.20; Cu -1.27 4.29 0.00; Cu 2.52 1.63 -3.34; Cu 2.53 1.63 3.34; Cu -2.54 1.63 3.34; Cu 0.00 3.92 2.20; Cu -0.01 3.92 -2.20; Cu -2.55 1.63 -3.34; Cu -0.01 -4.50 -2.23; Cu -0.01 -4.50 2.23; Cu 2.53 -0.66 4.40; Cu 2.53 -0.66 -4.40; Cu -2.55 -0.66 4.40; Cu -2.55 -0.66 -4.40; Cu 2.53 3.93 -2.21; Cu 2.53 3.93 2.21; Cu -2.54 3.93 2.21; Cu -2.54 3.93 -2.21; Cu 1.25 1.25 -5.48; Cu 1.25 1.25 5.48; Cu -1.28 1.24 5.48; Cu -1.28 1.24 -5.48; Cu 1.25 3.54 -4.37; Cu 1.25 3.54 4.37; Cu -1.27 3.54 4.37; Cu -1.28 3.54 -4.37; Cu -0.01 -2.95 5.49; Cu -0.02 -2.95 -5.49; Cu 0.00 6.19 1.19; Cu -0.01 6.19 -1.19; Cu 1.26 -4.85 4.39; Cu 1.25 -4.85 -4.39; Cu -1.28 -4.85 4.39; Cu -1.28 -4.85 -4.39; Cu 2.52 -2.95 -5.48; Cu 2.52 -2.95 5.48; Cu -2.54 -2.95 5.48; Cu -2.55 -2.95 -5.48; Cu 1.25 -1.05 6.54; Cu 1.24 -1.05 -6.54; Cu -1.28 -1.05 6.54; Cu -1.28 -1.05 -6.54; Cu 3.78 1.24 -5.48; Cu 3.78 1.24 5.48; Cu -3.81 1.24 5.48; Cu -3.81 1.24 -5.48; Cu 1.25 5.82 -3.33; Cu 1.26 5.82 3.33; Cu -1.27 5.82 3.33; Cu -1.28 5.82 -3.33; Cu -0.02 3.15 -6.53; Cu -0.02 3.15 6.53; Cu -0.01 -6.77 -3.34; Cu -0.01 -6.77 3.34; Cu 3.78 -1.04 6.55; Cu 3.78 -1.04 -6.55; Cu -3.81 -1.04 6.55; Cu -3.82 -1.04 -6.55; Cu 2.51 3.15 -6.54; Cu 2.51 3.15 6.54; Cu -0.02 0.86 7.63; Cu -0.02 0.86 -7.63; Cu -2.54 3.15 6.54; Cu -2.55 3.15 -6.54; Cu -0.01 5.43 5.48; Cu -0.02 5.43 -5.48; Cu 2.50 0.86 -7.63; Cu 2.51 0.86 7.63; Cu -2.55 0.86 7.63; Cu -2.55 0.86 -7.63; Cu 0.00 -8.31 0.00; Cu -0.02 -5.24 6.54; Cu -0.02 -5.24 -6.54; Cu 1.24 -3.34 7.64; Cu 1.24 -3.34 -7.64; Cu -1.29 -3.34 7.64; Cu -1.29 -3.34 -7.64; Cu -0.03 -1.43 8.68; Cu -0.03 -1.42 -8.68; Cu -0.01 7.72 4.38; Cu -0.01 7.72 -4.38; Cu 2.50 -1.43 8.68; Cu 2.50 -1.43 -8.68; Cu -2.55 -1.43 8.68; Cu -2.56 -1.43 -8.68; Cu 1.24 2.77 8.68; Cu 1.24 2.77 -8.68; Cu -1.29 2.77 -8.68; Cu -1.29 2.77 8.68; Cu 1.24 5.05 -7.63; Cu 1.24 5.05 7.63; Cu -1.28 5.05 7.63; Cu -1.29 5.05 -7.63; Cu 1.24 0.48 9.80; Cu 1.24 0.48 -9.80; Cu -1.29 0.48 9.80; Cu -1.29 0.48 -9.80; Cu 1.24 -5.62 8.68; Cu 1.24 -5.62 -8.68; Cu -1.29 -5.62 8.68; Cu -1.29 -5.62 -8.68; Cu -0.03 -3.72 9.80; Cu -0.03 -3.72 -9.80; Cu 3.76 0.48 9.80; Cu 3.76 0.48 -9.80; Cu -3.82 0.48 9.80; Cu -3.82 0.48 -9.80; Cu -0.02 -7.53 7.64; Cu -0.02 -7.53 -7.64; Cu 2.50 -3.72 9.80; Cu 2.50 -3.72 -9.80; Cu -2.56 -3.72 9.80; Cu -2.56 -3.72 -9.80; Cu -0.03 4.67 9.80; Cu -0.03 4.67 -9.80; Cu 1.23 -1.80 10.81; Cu 1.23 -1.80 -10.81; Cu -1.30 -1.80 10.81; Cu -1.30 -1.80 -10.81; Cu -0.03 2.39 10.81; Cu -0.03 2.39 -10.81; Cu -0.03 6.96 -8.69; Cu -0.03 6.96 8.69; Cu 2.50 2.39 10.81; Cu 2.50 2.39 -10.81; Cu -2.56 2.39 10.81; Cu -2.56 2.39 -10.81; Cu 3.76 -1.80 10.81; Cu 3.76 -1.80 -10.81; Cu -3.82 -1.80 10.81; Cu -3.82 -1.80 -10.81; Cu -0.03 0.12 12.00; Cu 2.50 0.12 12.00; Cu -2.56 0.12 12.00; Cu -0.03 -5.99 10.81; Cu -0.03 -5.99 -10.81; Cu 1.23 -4.07 12.00; Cu -1.30 -4.07 12.00; Cu 1.23 4.31 12.00; Cu -1.30 4.31 12.00; Cu -0.03 -8.27 12.00"}, "run_times": ["relaxations with the learned potential PET-MAD, which propose the guest's sites, 3 runs (108 to 176 atoms): 74 to 280 s each on 16 vCPUs (AMD EPYC, Intel Xeon).", "r²SCAN relaxation, 5 runs (108 to 176 atoms): 95 to 525 s each on 8 vCPUs (AMD EPYC).", "r²SCAN single point, with a search for lower electronic states, in the DFT code, 2 runs (108 to 176 atoms): 354 to 761 s each on 16 vCPUs (AMD EPYC).", "r²SCAN single point, with a search for lower electronic states, in the DFT code, 2 runs (108 to 176 atoms): 66 to 83 s each on one H100.", "PBEsol stresses of the perfect crystal, for its lattice, in the DFT code (1 atoms): 4 s on 16 vCPUs (AMD EPYC).", "PBEsol single point, with a search for lower electronic states, in the DFT code, 2 runs (108 atoms): 319 to 643 s each on 8 vCPUs (AMD EPYC).", "RPBE stresses of the perfect crystal, for its lattice, in the DFT code (1 atoms): 5 s on 16 vCPUs (AMD EPYC).", "RPBE single point, with a search for lower electronic states, in the DFT code, 2 runs (108 atoms): 466 to 953 s each on 8 vCPUs (AMD EPYC).", "r²SCAN relaxation, 8 runs (176 atoms): 16 to 29 s each on one H200.", "r²SCAN single point, with a search for lower electronic states, in the DFT code, 6 runs (176 atoms): 47 to 79 s each on one H200.", "PBEsol single point, with a search for lower electronic states, in the DFT code (176 atoms): 28 s on one H100.", "PBEsol single point, with a search for lower electronic states, in the DFT code (176 atoms): 531 s on 16 vCPUs (AMD EPYC).", "RPBE single point, with a search for lower electronic states, in the DFT code (176 atoms): 34 s on one H100.", "RPBE single point, with a search for lower electronic states, in the DFT code (176 atoms): 399 s on 16 vCPUs (AMD EPYC).", "r²SCAN relaxation (176 atoms): 170 s on 16 vCPUs (AMD EPYC).", "r²SCAN relaxation (176 atoms): 13 s on one H100.", "PBEsol single point, with a search for lower electronic states, in the DFT code, 3 runs (176 atoms): 33 to 35 s each on one H200.", "RPBE single point, with a search for lower electronic states, in the DFT code, 3 runs (176 atoms): 33 to 44 s each on one H200."]}